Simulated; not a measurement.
{"material": "F-43m InSb(111)A on P6₃22 BaAl₂O₄(0001)", "family": "junctions of semiconductors and insulators", "design": {"substrate": "BaAl2O4", "film": "InSb", "fit": 1}, "method": "One abrupt interface between two stoichiometric slabs in vacuum, at 0 K, with the film strained to the substrate. Indices are on the axes of each space group's standard setting. Each crystal was relaxed beforehand in r²SCAN+rVV10 in VASP. The learned potential PET-MAD ranked its faces and endings, and with D3 chose the arrangement, and but for magnetic metals and some other magnets set the film's thinning and inner displacements and each slab's far face, which DFT holds as they are. r²SCAN+rVV10 in our DFT code (PAW, 480 eV, dipole correction) relaxed up to 6 Å on each side of the interface, and the same atoms of each slab alone, for up to three pairs of endings. The values are those of the pair with the highest work of separation less the cost of its two cuts, which is the potential's less what the bare slabs gain in DFT. Band edges are those of the unstrained bulk crystals in HSE06, plus any spin–orbit shift from r²SCAN in VASP, lined up by the atoms' potentials in each slab's middle, and followed to the interface along any field there.", "check_against_measurements": {"summary": "The valence offsets were compared with published measurements on 103 pairs, whatever face was measured, and the conduction offsets on 40, many of them derived from measured gaps. They were 0.91 and 0.93 eV off (root mean square). Half of the valence offsets were within 0.38 eV, but 19 missed by over 1 eV, and the worst by 3.9 eV. Sorted afterwards, those with a face that is said to be made neutral by a partly filled plane, or with a warning of a field, did no better than predicting no change, and those with a gap of over 6 eV were about 1.2 eV off. The work and the dipole are unchecked. About a fifth of the library was added after this comparison: most of its magnets, ordered alloys and semimetals, every crystal of over 24 atoms, and those with Pr, Nd or a noble gas.", "properties": {"valence offset": {"bar": "missed, with a mean error in a change of 0.92 eV, against a bar of 0.35 and 1.76 for predicting no change", "least_change_taken_as_resolved": "0.95 eV"}, "conduction offset": {"bar": "missed, with a mean error in a change of 0.70 eV, against a bar of 0.35 and 1.42 for predicting no change", "least_change_taken_as_resolved": "0.95 eV"}}}, "known_limit": "Our DFT code often warns that a k-mesh, which is shifted off Γ, lacks the crystal's symmetry. For 107 bulk crystals with that warning, the HSE06 gaps were within 0.1 eV of VASP's. Its effect on the slabs is untested.", "warnings": ["Nothing tests how far the two crystals would react in time, or whether this interface could be grown. Other faces, endings or oxygen contents can give very different values."], "caution": "Some of these results are doubtful; see the notes after them.", "substrate": {"formula": "BaAl2O4", "space_group": "P6_322", "lattice_lengths_A": [5.183, 5.183, 8.867], "face": "(0001)", "cells_in_the_ending": 1, "outer_planes_before_relaxing": "BaO, Al at 1.7 Å, O₃ at 2.2 Å, Al at 2.7 Å", "on_the_relaxed_bare_face": "each element's outermost atom lies at a depth of 0.0 Å for O, 0.2 Å for Ba and 1.7 Å for Al", "hse06_gap_eV": 5.63, "r2scan_rvv10_gap_without_spin_orbit_coupling_eV": 4.43, "spin_orbit_coupling_included": true, "bare_ionisation_energy_eV": 5.99, "bare_electron_affinity_eV": 0.35}, "film": {"formula": "InSb", "space_group": "F-43m", "lattice_lengths_A": [6.528, 6.528, 6.528], "face": "(111)A", "cells_in_the_ending": 4, "outer_planes_before_relaxing": "In₃, Sb₄ at 0.9 Å", "on_the_relaxed_bare_face": "each element's outermost atom lies at a depth of 0.0 Å for In and 0.0 Å for Sb", "note": "The lattice lengths are the unstrained crystal's, and the bare levels the strained film's.", "hse06_gap_eV": 0.09, "r2scan_rvv10_gap_without_spin_orbit_coupling_eV": 0.09, "spin_orbit_coupling_included": true, "bare_ionisation_energy_eV": 3.99, "bare_electron_affinity_eV": 3.91}, "fit": "4 cells of InSb(111)A on 3 of BaAl₂O₄(0001), with [1-10] along [1-100], in 69.8 Å² and 153 atoms; the film is strained by −2.7% and −2.7% in the plane and +1.8% along its normal", "values": {"valence_offset_eV": 4.09, "conduction_offset_eV": -1.46, "work_of_separation_J_per_m2": 0.87, "shortest_distance_across_A": 2.21, "interface_dipole_eV": 2.1, "alignment": "straddling (type I), with the lower conduction edge in InSb and the higher valence edge in InSb"}, "standard_errors": {}, "definitions": {"valence_offset_eV": "The film's valence edge less the substrate's.", "conduction_offset_eV": "The film's conduction edge less the substrate's.", "work_of_separation_J_per_m2": "The energy to part the interface into two relaxed slabs, with the film still strained.", "shortest_distance_across_A": "The shortest distance between an atom of the substrate and one of the film.", "interface_dipole_eV": "How far joining raises the film's levels against the substrate's, from where a common vacuum level puts them."}, "search": ["the learned potential PET-MAD, with D3's dispersion, relaxed 64 placings of 4 pairs of endings, and has a work of separation of 0.92 J/m² for this one", "BaAl₂O₄ ends, before relaxing and in one cell of its face, in BaO, Al at 1.7 Å, O₃ at 2.2 Å, Al at 2.7 Å", "InSb(111)A is made neutral by a partly filled outer plane, and ends, before relaxing and in 4 cells of its face, in In₃, Sb₄ at 0.9 Å"], "other_endings": ["in the same DFT with BaAl₂O₄ ending in Al, O₃ at 0.5 Å, Al at 1.0 Å, BaO at 2.7 Å, which ranks 0.12 J/m² behind: valence offset +3.56 eV, conduction offset −1.98 eV, dipole +0.38 eV and work of separation 0.76 J/m², with a bare ionisation energy of 7.17 eV for BaAl₂O₄ and In–O nearest across (its joined cell's furthest atom, of In, moved 0.94 Å; less sure, for a field in a slab, next to no gap in the joined cell and states deep in a bare slab's gap)", "in the same DFT with InSb ending in Sb, In₄ at 2.8 Å, which ranks 0.51 J/m² behind: valence offset +3.74 eV, conduction offset −1.81 eV, dipole +2.25 eV and work of separation 0.49 J/m², with a bare ionisation energy of 4.50 eV for InSb and Sb–O nearest across (its joined cell's furthest atom, of Sb, moved 2.63 Å; less sure, for a rearranged joined cell and a rearranged bare slab)"], "bonding": "shortest distance across 2.21 Å (In–O, the film's atom first); contacts within 1.17 times their covalent radii and 0.7 Å of both atoms' shortest: In–O 4.3 per nm² at 2.21–2.22 Å, Sb–Ba 10.0 per nm² at 3.34–4.14 Å", "structure": {"cell_A": [[0.0, 8.978, 0.0], [-7.775, -4.489, 0.0], [0.0, 0.0, 57.6]], "symbols": "Al O O O Al Ba O Al O O O Al Ba O Al O O O Al Ba O Al O O O Al Ba O Al O O O Al Ba O Al O O O Al Ba O Al O O O Al Ba O Al O O O Al Ba O Al O O O Al Ba O Al O O O Al Ba O Al O O O Al Ba O Al O O O Al Ba O Al O O O Al Ba O Al O O O Al Ba O Al O O O Al Ba O In Sb Sb Sb Sb In In In In Sb Sb Sb Sb In In In In Sb Sb Sb Sb In In In In Sb Sb Sb Sb In In In In Sb Sb Sb Sb In In In In Sb Sb Sb Sb In In In", "substrate_atoms": 105, "positions_from_the_learned_potential_A": [[-2.6, 1.5, 7.02], [-6.87, 2.89, 7.25], [-4.26, 1.59, 7.23], [-4.44, 4.49, 7.23], [-5.19, 2.99, 7.67], [-5.19, -0.0, 9.4], [-5.18, 2.99, 9.42], [-5.18, 2.99, 11.15], [-5.95, 4.49, 11.63], [-6.09, 1.58, 11.63], [-3.5, 2.91, 11.63], [-2.59, 1.5, 12.11], [-5.18, -0.0, 13.85], [-2.59, 1.5, 13.85], [-2.59, 1.5, 15.59], [-6.86, 2.91, 16.07], [-4.27, 1.58, 16.07], [-4.41, 4.49, 16.07], [-5.18, 2.99, 16.54], [-5.18, -0.0, 18.28], [-5.18, 2.99, 18.28], [-5.18, 2.99, 20.02], [-5.95, 4.49, 20.5], [-6.09, 1.58, 20.5], [-3.5, 2.91, 20.5], [-2.59, 1.5, 20.98], [-5.19, -0.0, 22.68], [-2.55, 1.63, 22.72], [-2.57, 1.53, 24.46], [-6.86, 2.93, 24.78], [-4.27, 1.62, 24.89], [-4.5, 4.5, 25.17], [-5.26, 2.95, 25.48], [-5.19, 0.0, 26.87], [-5.54, 2.68, 27.19], [-5.19, -2.99, 7.02], [-1.68, 2.89, 7.25], [-6.86, -2.9, 7.23], [-7.03, 0.0, 7.23], [-0.0, 2.99, 7.67], [-0.0, -0.0, 9.4], [-7.77, -1.5, 9.42], [-7.78, -1.5, 11.15], [-0.77, 4.49, 11.63], [-0.91, 1.58, 11.63], [-6.09, -1.58, 11.63], [-5.18, -2.99, 12.11], [0.0, 0.0, 13.85], [-5.18, -2.99, 13.85], [-5.18, -2.99, 15.59], [-1.68, 2.91, 16.07], [-6.86, -2.91, 16.07], [-7.01, -0.0, 16.07], [-7.78, -1.5, 16.54], [0.0, 0.0, 18.28], [-7.78, -1.5, 18.28], [-7.78, -1.5, 20.02], [-0.77, 4.49, 20.5], [-0.91, 1.58, 20.5], [-6.09, -1.58, 20.5], [-5.18, -2.99, 20.98], [-0.01, 0.0, 22.64], [-5.08, 5.88, 22.72], [-5.19, 5.95, 24.45], [-1.67, 2.85, 25.18], [-6.91, -2.9, 24.75], [-7.06, 0.0, 24.92], [-7.72, -1.53, 25.48], [-0.01, 0.0, 26.88], [-7.31, -1.69, 27.18], [-0.01, 5.98, 7.02], [-4.28, -1.6, 7.25], [-1.67, 6.08, 7.23], [-1.85, 0.0, 7.23], [-2.6, -1.5, 7.67], [-2.6, 4.49, 9.4], [-2.59, 7.48, 9.42], [-2.59, 7.48, 11.15], [-3.36, -0.0, 11.63], [-3.5, 6.07, 11.63], [-0.91, 7.4, 11.63], [-0.0, 5.99, 12.11], [-2.59, 4.49, 13.85], [-0.0, 5.99, 13.85], [-0.0, 5.99, 15.59], [-4.27, -1.58, 16.07], [-1.68, 6.07, 16.07], [-1.82, -0.0, 16.07], [-2.59, 7.48, 16.54], [-2.59, 4.49, 18.28], [-2.59, 7.48, 18.28], [-2.59, 7.48, 20.02], [-3.36, -0.0, 20.5], [-3.5, 6.07, 20.5], [-0.91, 7.4, 20.5], [-0.0, 5.99, 20.98], [-2.59, 4.49, 22.63], [-0.13, 5.94, 22.72], [-0.05, 6.0, 24.46], [-4.27, -1.61, 24.9], [-1.66, 6.11, 25.14], [-1.83, -0.02, 24.78], [-2.62, -1.43, 25.47], [-2.62, 4.5, 27.13], [-2.69, -1.05, 27.19], [-5.26, -0.15, 50.58], [-2.63, 4.45, 49.3], [-2.69, -0.04, 49.07], [-6.5, -2.23, 49.01], [-6.49, 2.18, 49.11], [-0.17, 4.49, 48.02], [-0.05, 8.92, 48.1], [-3.85, 6.58, 48.02], [-3.88, 2.33, 48.03], [-0.04, 4.47, 45.2], [-0.04, -0.01, 45.2], [-3.92, -2.26, 45.2], [-3.92, 2.23, 45.2], [-5.22, -0.01, 44.18], [-5.22, 4.47, 44.18], [-1.33, 6.72, 44.18], [-1.33, 2.23, 44.18], [-5.22, -0.01, 41.36], [-5.22, 4.47, 41.36], [-1.33, 6.72, 41.36], [-1.33, 2.23, 41.36], [-2.63, -0.01, 40.34], [-2.63, 4.47, 40.34], [-6.52, 2.23, 40.34], [-6.52, -2.26, 40.34], [-2.63, -0.01, 37.52], [-2.63, 4.47, 37.52], [-6.52, 2.23, 37.52], [-6.52, -2.26, 37.52], [-0.04, -0.01, 36.51], [-0.04, 4.47, 36.51], [-3.93, 2.23, 36.51], [-3.93, -2.26, 36.51], [-0.03, -0.0, 33.67], [-0.09, 4.29, 33.72], [-4.04, 2.39, 33.72], [-3.71, 6.76, 33.72], [-5.23, 4.71, 32.6], [-5.21, -0.01, 32.99], [-1.51, 2.1, 32.58], [-1.1, 6.62, 32.59], [-4.95, 5.14, 29.83], [-5.19, -0.01, 30.21], [-2.0, 2.12, 29.8], [-0.85, 6.18, 29.81], [-2.54, -0.67, 29.33], [-7.09, -1.97, 29.34], [-5.94, 2.62, 29.34]], "relaxed_positions_A": [[-2.6, 1.5, 7.02], [-6.87, 2.89, 7.25], [-4.26, 1.59, 7.23], [-4.44, 4.49, 7.23], [-5.19, 2.99, 7.67], [-5.19, -0.0, 9.4], [-5.18, 2.99, 9.42], [-5.18, 2.99, 11.15], [-5.95, 4.49, 11.63], [-6.09, 1.58, 11.63], [-3.5, 2.91, 11.63], [-2.59, 1.5, 12.11], [-5.18, 0.0, 13.85], [-2.59, 1.5, 13.85], [-2.59, 1.5, 15.59], [-6.86, 2.91, 16.07], [-4.27, 1.58, 16.07], [-4.41, 4.49, 16.07], [-5.18, 2.99, 16.54], [-5.18, 0.0, 18.28], [-5.18, 2.99, 18.28], [-5.18, 2.99, 20.02], [-5.95, 4.49, 20.5], [-6.09, 1.58, 20.5], [-3.5, 2.91, 20.5], [-2.59, 1.5, 20.98], [-5.19, 0.0, 22.74], [-2.55, 1.64, 22.72], [-2.56, 1.53, 24.46], [-6.86, 2.93, 24.77], [-4.27, 1.61, 24.88], [-4.49, 4.49, 25.15], [-5.25, 2.94, 25.48], [-5.18, -0.0, 26.89], [-5.54, 2.68, 27.18], [-5.19, -2.99, 7.02], [-1.68, 2.89, 7.25], [-6.86, -2.9, 7.23], [-7.03, 0.0, 7.23], [-0.0, 2.99, 7.67], [-0.0, -0.0, 9.4], [-7.77, -1.5, 9.42], [-7.78, -1.5, 11.15], [-0.77, 4.49, 11.63], [-0.91, 1.58, 11.63], [-6.09, -1.58, 11.63], [-5.18, -2.99, 12.11], [0.0, 0.0, 13.85], [-5.18, -2.99, 13.85], [-5.18, -2.99, 15.59], [-1.68, 2.91, 16.07], [-6.86, -2.91, 16.07], [-7.01, 0.0, 16.07], [-7.78, -1.5, 16.54], [0.0, 0.0, 18.28], [-7.78, -1.5, 18.28], [-7.78, -1.5, 20.02], [-0.77, 4.49, 20.5], [-0.91, 1.58, 20.5], [-6.09, -1.58, 20.5], [-5.18, -2.99, 20.98], [-0.0, 0.0, 22.68], [-5.09, 5.88, 22.71], [-5.19, 5.95, 24.45], [-1.66, 2.86, 25.16], [-6.91, -2.9, 24.75], [-7.05, -0.0, 24.9], [-7.71, -1.52, 25.48], [0.0, 0.0, 26.9], [-7.31, -1.67, 27.18], [-0.01, 5.98, 7.02], [-4.28, -1.6, 7.25], [-1.67, 6.08, 7.23], [-1.85, 0.0, 7.23], [-2.6, -1.5, 7.67], [-2.6, 4.49, 9.4], [-2.59, 7.48, 9.42], [-2.59, 7.48, 11.15], [-3.36, 0.0, 11.63], [-3.5, 6.07, 11.63], [-0.91, 7.4, 11.63], [0.0, 5.99, 12.11], [-2.59, 4.49, 13.85], [0.0, 5.99, 13.85], [0.0, 5.99, 15.59], [-4.27, -1.58, 16.07], [-1.68, 6.07, 16.07], [-1.82, 0.0, 16.07], [-2.59, 7.48, 16.54], [-2.59, 4.49, 18.28], [-2.59, 7.48, 18.28], [-2.59, 7.48, 20.02], [-3.36, 0.0, 20.5], [-3.5, 6.07, 20.5], [-0.91, 7.4, 20.5], [0.0, 5.99, 20.98], [-2.59, 4.49, 22.68], [-0.13, 5.95, 22.72], [-0.05, 6.0, 24.46], [-4.26, -1.61, 24.88], [-1.67, 6.11, 25.13], [-1.82, -0.03, 24.76], [-2.61, -1.43, 25.47], [-2.63, 4.5, 27.15], [-2.69, -1.05, 27.17], [-5.22, -0.13, 50.62], [-2.59, 4.47, 49.34], [-2.65, -0.02, 49.1], [-6.47, -2.22, 49.04], [-6.46, 2.2, 49.15], [-0.13, 4.51, 48.05], [-0.02, 8.94, 48.13], [-3.81, 6.6, 48.05], [-3.84, 2.35, 48.06], [-0.0, 4.49, 45.23], [-0.0, 0.0, 45.23], [-3.89, -2.24, 45.23], [-3.89, 2.25, 45.23], [-5.18, 0.0, 44.21], [-5.18, 4.49, 44.21], [-1.3, 6.74, 44.21], [-1.3, 2.25, 44.21], [-5.18, 0.0, 41.4], [-5.18, 4.49, 41.4], [-1.3, 6.74, 41.4], [-1.3, 2.25, 41.4], [-2.59, 0.0, 40.38], [-2.59, 4.49, 40.38], [-6.48, 2.25, 40.38], [-6.48, -2.24, 40.38], [-2.59, 0.0, 37.56], [-2.59, 4.49, 37.56], [-6.48, 2.25, 37.56], [-6.48, -2.24, 37.56], [-0.0, 0.0, 36.54], [-0.0, 4.49, 36.54], [-3.89, 2.25, 36.54], [-3.89, -2.24, 36.54], [-0.05, -0.01, 33.68], [-0.05, 4.26, 33.74], [-4.04, 2.43, 33.74], [-3.67, 6.74, 33.74], [-5.26, 4.75, 32.62], [-5.15, -0.01, 33.04], [-1.52, 2.11, 32.6], [-1.07, 6.59, 32.6], [-4.96, 5.13, 29.81], [-5.15, -0.0, 30.23], [-1.98, 2.15, 29.8], [-0.89, 6.16, 29.79], [-2.52, -0.64, 29.34], [-7.07, -1.95, 29.36], [-5.97, 2.6, 29.36]], "largest_force_eV_per_A": 0.053}, "notes_on_the_results": {"warnings": ["Alone, the slab of InSb has states deep in its gap, as a face that isn't fully reconstructed does. Its bare levels, the dipole and the work may therefore be far from a real surface's, and so may the line-up where the crystals hardly bond.", "r²SCAN inverts InSb's bands, at least with spin–orbit coupling, so its shifts are those of its p and s levels at Γ, which were told apart once beforehand. Its edges are less sure for that.", "The joined cell has next to no gap in r²SCAN, so the offsets depend on how the states there are filled."]}, "run_times": ["structure search with the learned potential PET-MAD and D3 (153 atoms): 280 s on 16 vCPUs (Intel Xeon).", "r²SCAN+rVV10 potentials and edges of a bulk crystal in our DFT code, 2 runs (2 to 14 atoms): 5 to 6 s each on 16 vCPUs (AMD EPYC).", "HSE06 band edges of a bulk crystal in our DFT code, 2 runs (2 to 14 atoms): 6 to 11 s each on 16 vCPUs (AMD EPYC).", "r²SCAN+rVV10 relaxation of a slab in our DFT code, 7 runs (48 to 153 atoms): 56 to 1,923 s each on 16 vCPUs (Intel Xeon).", "r²SCAN+rVV10 single point of a slab in our DFT code, 7 runs (48 to 153 atoms): 68 to 660 s each on 16 vCPUs (Intel Xeon)."]}